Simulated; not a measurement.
{"material": "Fd-3m MgAl₂O₄(110) on Pnma Na₂S₅(110)", "family": "junctions of semiconductors and insulators", "design": {"substrate": "Na2S5", "film": "MgAl2O4", "fit": 1}, "method": "One abrupt interface between two stoichiometric slabs in vacuum, at 0 K, with the film strained to the substrate. Indices are on the axes of each space group's standard setting. Each crystal was relaxed beforehand in r²SCAN+rVV10 in VASP. The learned potential PET-MAD ranked its faces and endings, and with D3 chose the arrangement, and but for magnetic metals and some other magnets set the film's thinning and inner displacements and each slab's far face, which DFT holds as they are. r²SCAN+rVV10 in our DFT code (PAW, 480 eV, dipole correction) relaxed up to 6 Å on each side of the interface, and the same atoms of each slab alone, for up to three pairs of endings. The values are those of the pair with the highest work of separation less the cost of its two cuts, which is the potential's less what the bare slabs gain in DFT. Band edges are those of the unstrained bulk crystals in HSE06, plus any spin–orbit shift from r²SCAN in VASP, lined up by the atoms' potentials in each slab's middle, and followed to the interface along any field there.", "check_against_measurements": {"summary": "The valence offsets were compared with published measurements on 103 pairs, whatever face was measured, and the conduction offsets on 40, many of them derived from measured gaps. They were 0.91 and 0.93 eV off (root mean square). Half of the valence offsets were within 0.38 eV, but 19 missed by over 1 eV, and the worst by 3.9 eV. Sorted afterwards, those with a face that is said to be made neutral by a partly filled plane, or with a warning of a field, did no better than predicting no change, and those with a gap of over 6 eV were about 1.2 eV off. The work and the dipole are unchecked. About a fifth of the library was added after this comparison: most of its magnets, ordered alloys and semimetals, every crystal of over 24 atoms, and those with Pr, Nd or a noble gas.", "properties": {"valence offset": {"bar": "missed, with a mean error in a change of 0.92 eV, against a bar of 0.35 and 1.76 for predicting no change", "least_change_taken_as_resolved": "0.95 eV"}, "conduction offset": {"bar": "missed, with a mean error in a change of 0.70 eV, against a bar of 0.35 and 1.42 for predicting no change", "least_change_taken_as_resolved": "0.95 eV"}}}, "known_limit": "Our DFT code often warns that a k-mesh, which is shifted off Γ, lacks the crystal's symmetry. For 107 bulk crystals with that warning, the HSE06 gaps were within 0.1 eV of VASP's. Its effect on the slabs is untested.", "warnings": ["Only those faces of Na₂S₅ that have small cells were tried, so it may have one of lower energy.", "Nothing tests how far the two crystals would react in time, or whether this interface could be grown. Other faces, endings or oxygen contents can give very different values."], "caution": "Some of these results are doubtful; see the notes after them.", "substrate": {"formula": "Na2S5", "space_group": "Pnma", "lattice_lengths_A": [7.573, 14.385, 5.74], "face": "(110)", "cells_in_the_ending": 1, "outer_planes_before_relaxing": "NaS, S at 0.9 Å, S₃ at 1.5 Å, Na₂ at 2.2 Å (the cut goes through a plane of NaS₂, and leaves it partly filled, with NaS)", "on_the_relaxed_bare_face": "each element's outermost atom lies at a depth of 0.0 Å for S and 0.3 Å for Na", "hse06_gap_eV": 2.78, "r2scan_rvv10_gap_without_spin_orbit_coupling_eV": 1.96, "spin_orbit_coupling_included": false, "bare_ionisation_energy_eV": 5.09, "bare_electron_affinity_eV": 2.31}, "film": {"formula": "MgAl2O4", "space_group": "Fd-3m", "lattice_lengths_A": [8.062, 8.062, 8.062], "face": "(110)", "cells_in_the_ending": 1, "outer_planes_before_relaxing": "AlO, O at 0.3 Å, Mg₂Al₂O₄ at 1.6 Å, Al₂O₂ at 2.9 Å (the cut goes through a plane of Al₂O₂, and leaves it partly filled, with AlO)", "on_the_relaxed_bare_face": "each element's outermost atom lies at a depth of 0.0 Å for O, 0.3 Å for Al and 1.2 Å for Mg", "note": "The lattice lengths are the unstrained crystal's, and the bare levels the strained film's.", "hse06_gap_eV": 7.27, "r2scan_rvv10_gap_without_spin_orbit_coupling_eV": 6.22, "spin_orbit_coupling_included": false, "bare_ionisation_energy_eV": 8.0, "bare_electron_affinity_eV": 0.73}, "fit": "2 cells of MgAl₂O₄(110) on 1 of Na₂S₅(110), with [1-10] along [001], in 93.3 Å² and 280 atoms; the film is strained by +0.8% and +0.7% in the plane and −0.4% along its normal", "values": {"valence_offset_eV": -1.99, "conduction_offset_eV": 2.5, "work_of_separation_J_per_m2": 0.76, "shortest_distance_across_A": 2.19, "interface_dipole_eV": 0.93, "alignment": "straddling (type I), with the lower conduction edge in Na₂S₅ and the higher valence edge in Na₂S₅"}, "standard_errors": {}, "definitions": {"valence_offset_eV": "The film's valence edge less the substrate's.", "conduction_offset_eV": "The film's conduction edge less the substrate's.", "work_of_separation_J_per_m2": "The energy to part the interface into two relaxed slabs, with the film still strained.", "shortest_distance_across_A": "The shortest distance between an atom of the substrate and one of the film.", "interface_dipole_eV": "How far joining raises the film's levels against the substrate's, from where a common vacuum level puts them."}, "search": ["the learned potential PET-MAD, with D3's dispersion, relaxed 32 placings, and has a work of separation of 0.80 J/m² for this one", "Na₂S₅ ends, before relaxing and in one cell of its face, in NaS, S at 0.9 Å, S₃ at 1.5 Å, Na₂ at 2.2 Å (the cut goes through a plane of NaS₂, and leaves it partly filled, with NaS)", "MgAl₂O₄ ends, before relaxing and in one cell of its face, in AlO, O at 0.3 Å, Mg₂Al₂O₄ at 1.6 Å, Al₂O₂ at 2.9 Å (the cut goes through a plane of Al₂O₂, and leaves it partly filled, with AlO)"], "other_endings": [], "bonding": "shortest distance across 2.19 Å (O–Na, the film's atom first); contacts within 1.17 times their covalent radii and 0.7 Å of both atoms' shortest: O–Na 4.3 per nm² at 2.19–2.53 Å, Al–S 1.1 per nm² at 2.48 Å, Mg–S 1.1 per nm² at 2.67 Å, Mg–Na 1.1 per nm² at 2.69 Å", "structure": {"cell_A": [[5.74, 0.0, 0.0], [0.0, 16.257, 0.0], [0.0, 0.0, 56.0]], "symbols": "S Na S S S S Na Na S S S S S Na Na S S S S S Na Na S S S S S Na Na S S S S S Na Na S S S S S Na Na S S S S S Na Na S S S S S Na Na S S S S S Na Na S S S S S Na Na S S S S S Na Na S S S S Na S O Al O Mg Mg Al Al O O O O O O Al Al O O Mg Mg Al Al O O O O O O Al Al O O Mg Mg Al Al O O O O O O Al Al O O Mg Mg Al Al O O O O O O Al Al O O Mg Mg Al Al O O O O O O Al Al O O Mg Mg Al Al O O O O O O Al Al O O Mg Mg Al Al O O O O O Al O O Al O Mg Mg Al Al O O O O O O Al Al O O Mg Mg Al Al O O O O O O Al Al O O Mg Mg Al Al O O O O O O Al Al O O Mg Mg Al Al O O O O O O Al Al O O Mg Mg Al Al O O O O O O Al Al O O Mg Mg Al Al O O O O O O Al Al O O Mg Mg Al Al O O O O O Al O", "substrate_atoms": 84, "positions_from_the_learned_potential_A": [[4.97, 3.69, 7.25], [1.48, 5.38, 7.58], [0.86, 2.81, 8.16], [4.07, 5.0, 8.6], [4.86, 10.51, 8.72], [5.03, 6.87, 8.61], [2.9, 8.74, 9.61], [0.05, 0.57, 9.61], [0.68, 10.55, 10.02], [0.86, 6.74, 9.96], [1.56, 12.45, 10.02], [3.55, 2.2, 10.59], [4.77, 14.57, 10.72], [1.22, 3.99, 10.77], [4.08, 11.83, 11.29], [1.98, 1.23, 11.5], [0.67, 13.62, 11.5], [4.47, 3.37, 12.05], [3.87, 9.1, 12.15], [3.52, 5.22, 12.14], [0.02, 7.06, 12.75], [2.88, 15.13, 12.78], [2.23, 8.9, 13.37], [1.92, 5.04, 13.43], [1.3, 10.74, 13.47], [5.1, 0.48, 13.92], [3.82, 12.84, 14.06], [1.69, 2.29, 14.08], [4.56, 10.05, 14.78], [0.95, 15.77, 14.8], [2.23, 11.87, 14.94], [4.16, 1.61, 15.39], [4.79, 7.31, 15.43], [5.1, 3.45, 15.49], [2.87, 5.29, 16.11], [0.0, 13.42, 16.11], [0.64, 7.13, 16.72], [0.95, 3.28, 16.78], [1.57, 8.98, 16.82], [3.51, 14.97, 17.27], [4.79, 11.08, 17.41], [1.18, 0.53, 17.43], [4.05, 8.29, 18.13], [1.92, 14.0, 18.15], [0.64, 10.11, 18.29], [4.44, 16.1, 18.74], [3.82, 5.54, 18.78], [3.51, 1.69, 18.84], [0.0, 3.53, 19.46], [2.87, 11.66, 19.46], [2.23, 5.37, 20.07], [1.92, 1.51, 20.13], [1.3, 7.21, 20.18], [5.1, 13.21, 20.62], [3.82, 9.31, 20.76], [1.69, 15.02, 20.78], [4.56, 6.53, 21.48], [0.95, 12.24, 21.5], [2.23, 8.34, 21.64], [4.16, 14.34, 22.09], [4.79, 3.78, 22.13], [5.17, 16.15, 22.27], [2.9, 1.72, 22.76], [5.69, 9.91, 22.76], [0.74, 3.64, 23.29], [0.99, 15.92, 23.61], [1.63, 5.52, 23.37], [3.35, 11.51, 24.59], [4.81, 7.61, 24.1], [0.81, 13.17, 24.26], [4.12, 4.88, 24.74], [1.54, 10.61, 24.96], [0.72, 6.66, 24.85], [4.15, 12.12, 26.37], [3.99, 2.01, 25.32], [3.84, 14.2, 26.67], [0.05, 0.08, 26.26], [1.4, 8.66, 26.91], [2.35, 1.96, 26.57], [2.03, 14.78, 27.46], [1.47, 3.81, 26.47], [3.56, 6.44, 27.15], [4.8, 2.62, 27.85], [2.21, 5.08, 27.95], [5.23, 16.02, 48.75], [5.14, 14.41, 48.27], [5.13, 12.6, 48.34], [5.13, 1.2, 47.41], [2.22, 15.42, 47.12], [3.82, 12.3, 47.0], [0.68, 12.3, 46.98], [0.73, 14.23, 47.05], [0.87, 2.41, 47.06], [3.76, 14.26, 47.1], [3.63, 2.4, 47.08], [5.11, 12.57, 45.72], [2.25, 12.33, 46.01], [2.25, 2.21, 45.87], [5.11, 14.47, 45.62], [5.12, 0.09, 45.62], [2.24, 0.32, 45.62], [2.25, 13.42, 44.34], [5.11, 11.31, 44.26], [0.81, 0.25, 44.32], [3.68, 0.25, 44.32], [3.51, 2.13, 44.31], [3.82, 14.57, 44.29], [0.98, 2.13, 44.31], [0.67, 14.57, 44.29], [2.25, 0.34, 43.05], [5.11, 0.11, 43.05], [5.12, 14.45, 42.9], [2.24, 2.25, 42.9], [2.24, 12.3, 42.75], [5.11, 12.53, 42.75], [5.12, 1.25, 41.48], [2.24, 15.45, 41.48], [3.68, 12.42, 41.48], [0.81, 12.42, 41.48], [0.66, 14.33, 41.48], [0.96, 2.37, 41.48], [3.83, 14.33, 41.48], [3.53, 2.37, 41.48], [5.11, 12.53, 40.21], [2.24, 12.3, 40.21], [2.25, 2.25, 40.06], [5.11, 14.45, 40.06], [5.11, 0.11, 39.91], [2.24, 0.34, 39.91], [2.25, 13.44, 38.64], [5.11, 11.39, 38.64], [0.81, 0.22, 38.64], [3.68, 0.22, 38.64], [3.53, 2.14, 38.64], [3.83, 14.57, 38.64], [0.96, 2.14, 38.64], [0.66, 14.57, 38.64], [2.25, 0.34, 37.37], [5.11, 0.11, 37.37], [5.12, 14.45, 37.22], [2.24, 2.25, 37.22], [2.24, 12.3, 37.07], [5.11, 12.53, 37.07], [5.12, 1.25, 35.8], [2.24, 15.45, 35.8], [3.68, 12.42, 35.8], [0.81, 12.42, 35.8], [0.66, 14.33, 35.8], [0.96, 2.37, 35.8], [3.83, 14.33, 35.8], [3.53, 2.37, 35.8], [5.11, 12.53, 34.53], [2.24, 12.3, 34.53], [2.25, 2.25, 34.38], [5.11, 14.45, 34.38], [5.11, 0.11, 34.23], [2.24, 0.34, 34.23], [2.25, 13.42, 32.93], [5.13, 11.3, 33.03], [0.82, 0.23, 32.96], [3.67, 0.22, 32.96], [3.5, 2.11, 32.95], [3.83, 14.56, 32.99], [0.99, 2.12, 32.96], [0.68, 14.57, 33.01], [2.26, 0.3, 31.6], [5.12, 0.08, 31.72], [5.13, 14.46, 31.64], [2.28, 2.19, 31.39], [2.32, 12.35, 31.25], [5.15, 12.56, 31.57], [5.16, 1.14, 30.11], [2.25, 15.39, 30.0], [3.88, 12.3, 30.27], [0.73, 12.34, 30.3], [0.71, 14.27, 30.26], [0.87, 2.42, 30.2], [3.84, 14.29, 30.19], [3.65, 2.42, 30.12], [5.19, 12.58, 28.97], [5.16, 14.44, 28.92], [5.32, 16.17, 28.57], [5.23, 7.89, 48.75], [5.14, 6.28, 48.27], [5.13, 4.47, 48.34], [5.13, 9.32, 47.41], [2.22, 7.3, 47.12], [3.82, 4.17, 47.0], [0.68, 4.17, 46.98], [0.73, 6.1, 47.05], [0.87, 10.54, 47.06], [3.76, 6.13, 47.1], [3.63, 10.53, 47.08], [5.11, 4.44, 45.72], [2.25, 4.2, 46.01], [2.25, 10.33, 45.87], [5.11, 6.34, 45.62], [5.12, 8.22, 45.62], [2.24, 8.45, 45.62], [2.25, 5.29, 44.34], [5.11, 3.18, 44.26], [0.81, 8.38, 44.32], [3.68, 8.38, 44.32], [3.51, 10.26, 44.31], [3.82, 6.45, 44.29], [0.98, 10.26, 44.31], [0.67, 6.44, 44.29], [2.25, 8.47, 43.05], [5.11, 8.24, 43.05], [5.12, 6.32, 42.9], [2.24, 10.38, 42.9], [2.24, 4.17, 42.75], [5.11, 4.4, 42.75], [5.12, 9.38, 41.48], [2.24, 7.33, 41.48], [3.68, 4.29, 41.48], [0.81, 4.29, 41.48], [0.66, 6.2, 41.48], [0.96, 10.5, 41.48], [3.83, 6.2, 41.48], [3.53, 10.5, 41.48], [5.11, 4.4, 40.21], [2.24, 4.17, 40.21], [2.25, 10.38, 40.06], [5.11, 6.32, 40.06], [5.11, 8.23, 39.91], [2.24, 8.47, 39.91], [2.25, 5.31, 38.64], [5.11, 3.26, 38.64], [0.81, 8.35, 38.64], [3.68, 8.35, 38.64], [3.53, 10.27, 38.64], [3.83, 6.44, 38.64], [0.96, 10.27, 38.64], [0.66, 6.44, 38.64], [2.25, 8.47, 37.37], [5.11, 8.24, 37.37], [5.12, 6.32, 37.22], [2.24, 10.38, 37.22], [2.24, 4.17, 37.07], [5.11, 4.4, 37.07], [5.12, 9.38, 35.8], [2.24, 7.33, 35.8], [3.68, 4.29, 35.8], [0.81, 4.29, 35.8], [0.66, 6.2, 35.8], [0.96, 10.5, 35.8], [3.83, 6.2, 35.8], [3.53, 10.5, 35.8], [5.11, 4.4, 34.53], [2.24, 4.17, 34.53], [2.25, 10.38, 34.38], [5.11, 6.32, 34.38], [5.11, 8.23, 34.23], [2.24, 8.47, 34.23], [2.24, 5.31, 32.94], [5.11, 3.16, 33.04], [0.82, 8.37, 32.96], [3.67, 8.37, 32.95], [3.51, 10.26, 32.96], [3.81, 6.45, 33.0], [1.0, 10.26, 32.97], [0.65, 6.44, 33.02], [2.24, 8.44, 31.64], [5.12, 8.24, 31.69], [5.08, 6.35, 31.66], [2.3, 10.33, 31.41], [2.26, 4.18, 31.31], [5.02, 4.42, 31.59], [5.25, 9.33, 30.0], [2.04, 7.35, 30.03], [3.77, 4.23, 30.26], [0.66, 4.19, 30.38], [0.67, 6.04, 30.38], [0.95, 10.58, 30.2], [3.79, 6.27, 30.19], [3.69, 10.51, 30.19], [5.14, 4.47, 28.99], [5.2, 6.33, 28.97], [0.28, 7.91, 28.75]], "relaxed_positions_A": [[4.97, 3.69, 7.25], [1.48, 5.38, 7.58], [0.86, 2.81, 8.16], [4.07, 5.0, 8.6], [4.86, 10.51, 8.72], [5.03, 6.87, 8.61], [2.9, 8.74, 9.61], [0.05, 0.57, 9.61], [0.68, 10.55, 10.02], [0.86, 6.74, 9.96], [1.56, 12.45, 10.02], [3.55, 2.2, 10.59], [4.77, 14.57, 10.72], [1.22, 3.99, 10.77], [4.08, 11.83, 11.29], [1.98, 1.23, 11.5], [0.67, 13.62, 11.5], [4.47, 3.37, 12.05], [3.87, 9.1, 12.15], [3.52, 5.22, 12.14], [0.02, 7.06, 12.75], [2.88, 15.13, 12.78], [2.23, 8.9, 13.37], [1.92, 5.04, 13.43], [1.3, 10.74, 13.47], [5.1, 0.48, 13.92], [3.82, 12.84, 14.06], [1.69, 2.29, 14.08], [4.56, 10.05, 14.78], [0.95, 15.77, 14.8], [2.23, 11.87, 14.94], [4.16, 1.61, 15.39], [4.79, 7.31, 15.43], [5.1, 3.45, 15.49], [2.87, 5.29, 16.11], [0.0, 13.42, 16.11], [0.64, 7.13, 16.72], [0.95, 3.28, 16.78], [1.57, 8.98, 16.82], [3.51, 14.97, 17.27], [4.79, 11.08, 17.41], [1.18, 0.53, 17.43], [4.05, 8.29, 18.13], [1.92, 14.0, 18.15], [0.64, 10.11, 18.29], [4.44, 16.1, 18.74], [3.82, 5.54, 18.78], [3.51, 1.69, 18.84], [0.0, 3.53, 19.46], [2.87, 11.66, 19.46], [2.23, 5.37, 20.07], [1.92, 1.51, 20.13], [1.3, 7.21, 20.18], [5.1, 13.21, 20.62], [3.82, 9.31, 20.76], [1.69, 15.02, 20.78], [4.56, 6.53, 21.48], [0.95, 12.24, 21.5], [2.23, 8.34, 21.64], [4.16, 14.34, 22.09], [4.79, 3.78, 22.13], [5.17, 16.15, 22.26], [2.9, 1.72, 22.77], [5.68, 9.91, 22.78], [0.72, 3.64, 23.33], [0.99, 15.92, 23.6], [1.63, 5.51, 23.39], [3.36, 11.47, 24.59], [4.79, 7.59, 24.08], [0.82, 13.18, 24.31], [4.09, 4.86, 24.77], [1.53, 10.61, 24.97], [0.68, 6.63, 24.87], [4.16, 12.1, 26.38], [3.96, 1.98, 25.35], [3.85, 14.17, 26.62], [0.06, 0.07, 26.28], [1.38, 8.67, 26.94], [2.34, 1.95, 26.62], [2.04, 14.77, 27.42], [1.45, 3.79, 26.48], [3.53, 6.47, 27.15], [4.8, 2.59, 27.88], [2.2, 5.08, 27.93], [5.23, 16.02, 48.76], [5.14, 14.4, 48.29], [5.13, 12.59, 48.36], [5.14, 1.19, 47.43], [2.23, 15.42, 47.13], [3.82, 12.29, 47.02], [0.69, 12.29, 47.0], [0.74, 14.22, 47.07], [0.88, 2.4, 47.08], [3.76, 14.25, 47.12], [3.63, 2.4, 47.1], [5.11, 12.57, 45.74], [2.26, 12.32, 46.02], [2.26, 2.2, 45.88], [5.12, 14.47, 45.64], [5.12, 0.08, 45.64], [2.25, 0.32, 45.63], [2.25, 13.41, 44.36], [5.12, 11.3, 44.28], [0.82, 0.24, 44.34], [3.69, 0.24, 44.34], [3.51, 2.12, 44.33], [3.83, 14.57, 44.31], [0.99, 2.13, 44.33], [0.68, 14.57, 44.3], [2.25, 0.33, 43.06], [5.12, 0.1, 43.06], [5.12, 14.44, 42.92], [2.25, 2.25, 42.92], [2.25, 12.29, 42.77], [5.12, 12.52, 42.77], [5.12, 1.24, 41.5], [2.25, 15.45, 41.5], [3.69, 12.41, 41.5], [0.82, 12.41, 41.5], [0.66, 14.32, 41.5], [0.97, 2.37, 41.5], [3.84, 14.32, 41.5], [3.53, 2.37, 41.5], [5.12, 12.52, 40.22], [2.25, 12.29, 40.22], [2.25, 2.25, 40.08], [5.12, 14.44, 40.08], [5.12, 0.1, 39.93], [2.25, 0.33, 39.93], [2.25, 13.43, 38.66], [5.12, 11.38, 38.66], [0.82, 0.22, 38.66], [3.69, 0.22, 38.66], [3.53, 2.13, 38.66], [3.84, 14.56, 38.66], [0.97, 2.13, 38.66], [0.67, 14.56, 38.66], [2.25, 0.33, 37.38], [5.12, 0.1, 37.38], [5.12, 14.44, 37.24], [2.25, 2.25, 37.24], [2.25, 12.29, 37.09], [5.12, 12.52, 37.09], [5.12, 1.24, 35.82], [2.25, 15.45, 35.82], [3.69, 12.41, 35.82], [0.82, 12.41, 35.82], [0.66, 14.32, 35.82], [0.97, 2.37, 35.82], [3.84, 14.32, 35.82], [3.53, 2.37, 35.82], [5.12, 12.52, 34.54], [2.25, 12.29, 34.54], [2.25, 2.25, 34.4], [5.12, 14.44, 34.4], [5.12, 0.1, 34.25], [2.25, 0.33, 34.25], [2.26, 13.41, 32.94], [5.13, 11.3, 33.04], [0.83, 0.22, 32.98], [3.68, 0.22, 32.97], [3.51, 2.1, 32.96], [3.83, 14.56, 33.0], [0.99, 2.11, 32.96], [0.68, 14.56, 33.02], [2.26, 0.29, 31.62], [5.13, 0.07, 31.72], [5.14, 14.45, 31.65], [2.28, 2.18, 31.4], [2.32, 12.34, 31.26], [5.15, 12.55, 31.57], [5.17, 1.13, 30.11], [2.25, 15.39, 30.01], [3.88, 12.29, 30.27], [0.74, 12.33, 30.3], [0.71, 14.27, 30.27], [0.88, 2.41, 30.19], [3.84, 14.29, 30.19], [3.66, 2.41, 30.13], [5.19, 12.58, 28.96], [5.16, 14.43, 28.94], [5.32, 16.14, 28.56], [5.23, 7.89, 48.76], [5.14, 6.28, 48.29], [5.13, 4.46, 48.36], [5.14, 9.32, 47.43], [2.23, 7.29, 47.13], [3.82, 4.16, 47.02], [0.69, 4.16, 47.0], [0.74, 6.09, 47.07], [0.88, 10.53, 47.08], [3.76, 6.12, 47.12], [3.63, 10.52, 47.1], [5.11, 4.44, 45.74], [2.26, 4.19, 46.02], [2.26, 10.33, 45.88], [5.12, 6.34, 45.64], [5.12, 8.21, 45.64], [2.25, 8.45, 45.63], [2.25, 5.28, 44.36], [5.12, 3.17, 44.28], [0.82, 8.37, 44.34], [3.69, 8.37, 44.34], [3.51, 10.25, 44.33], [3.83, 6.44, 44.31], [0.99, 10.25, 44.33], [0.68, 6.44, 44.3], [2.25, 8.46, 43.06], [5.12, 8.23, 43.06], [5.12, 6.31, 42.92], [2.25, 10.38, 42.92], [2.25, 4.16, 42.77], [5.12, 4.4, 42.77], [5.12, 9.37, 41.5], [2.25, 7.32, 41.5], [3.69, 4.28, 41.5], [0.82, 4.28, 41.5], [0.66, 6.19, 41.5], [0.97, 10.49, 41.5], [3.84, 6.19, 41.5], [3.53, 10.5, 41.5], [5.12, 4.4, 40.22], [2.25, 4.16, 40.22], [2.25, 10.38, 40.08], [5.12, 6.31, 40.08], [5.12, 8.23, 39.93], [2.25, 8.46, 39.93], [2.25, 5.31, 38.66], [5.12, 3.25, 38.66], [0.82, 8.34, 38.66], [3.69, 8.34, 38.66], [3.53, 10.26, 38.66], [3.84, 6.43, 38.66], [0.97, 10.26, 38.66], [0.67, 6.43, 38.66], [2.25, 8.46, 37.38], [5.12, 8.23, 37.38], [5.12, 6.31, 37.24], [2.25, 10.38, 37.24], [2.25, 4.16, 37.09], [5.12, 4.4, 37.09], [5.12, 9.37, 35.82], [2.25, 7.32, 35.82], [3.69, 4.28, 35.82], [0.82, 4.28, 35.82], [0.66, 6.19, 35.82], [0.97, 10.49, 35.82], [3.84, 6.19, 35.82], [3.53, 10.5, 35.82], [5.12, 4.4, 34.54], [2.25, 4.16, 34.54], [2.25, 10.38, 34.4], [5.12, 6.31, 34.4], [5.12, 8.23, 34.25], [2.25, 8.46, 34.25], [2.25, 5.3, 32.95], [5.11, 3.16, 33.06], [0.82, 8.37, 32.97], [3.68, 8.36, 32.97], [3.52, 10.25, 32.97], [3.82, 6.45, 33.01], [1.0, 10.26, 32.97], [0.66, 6.43, 33.03], [2.25, 8.44, 31.65], [5.13, 8.23, 31.7], [5.1, 6.34, 31.67], [2.3, 10.32, 31.42], [2.26, 4.16, 31.31], [5.04, 4.41, 31.59], [5.25, 9.33, 29.99], [2.05, 7.34, 30.05], [3.78, 4.22, 30.28], [0.66, 4.17, 30.37], [0.68, 6.03, 30.37], [0.96, 10.57, 30.2], [3.8, 6.25, 30.2], [3.69, 10.5, 30.2], [5.14, 4.46, 28.99], [5.19, 6.31, 28.97], [0.25, 7.9, 28.74]], "largest_force_eV_per_A": 0.044}, "notes_on_the_results": {"warnings": ["Na₂S₅'s bare levels, and so the dipole, are those of its partly filled plane, and may be far from a real surface's. So may the line-up, where the crystals hardly bond.", "MgAl₂O₄'s bare levels, and so the dipole, are those of its partly filled plane, and may be far from a real surface's. So may the line-up, where the crystals hardly bond.", "The joined cell has rearranged, moving an atom of Na in Na₂S₅ by 1.8 Å, and another search could end elsewhere."]}, "run_times": ["structure search with the learned potential PET-MAD and D3 (280 atoms): 1,239 s on 16 vCPUs (AMD EPYC).", "r²SCAN+rVV10 potentials and edges of a bulk crystal in our DFT code, 2 runs (14 to 28 atoms): 4 to 12 s each on 16 vCPUs (AMD EPYC).", "HSE06 band edges of a bulk crystal in our DFT code (28 atoms): 9 s on 60 vCPUs (AMD EPYC).", "HSE06 band edges of a bulk crystal in our DFT code (14 atoms): 11 s on 16 vCPUs (Intel Xeon).", "r²SCAN+rVV10 relaxation of a slab in our DFT code, 3 runs (84 to 280 atoms): 95 to 1,473 s each on 16 vCPUs (Intel Xeon).", "r²SCAN+rVV10 single point of a slab in our DFT code, 3 runs (84 to 280 atoms): 59 to 533 s each on 16 vCPUs (Intel Xeon)."]}